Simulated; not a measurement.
{"series": "Reactions with Si2H6 in the gas: exchange of ligands, by its Si–H, at a precursor's C2H5", "what_changes": "the precursor, which may be a fragment of one or the product of its earlier exchanges, and may never have been made", "about": "These values are gathered from the members' own records, and the series may have further members that aren't given here. A pair of members is compared in the methods that have both. The methods disagree on it if two put it in opposite orders, each by more than any stated margin, and it's otherwise too close to tell if one is within that margin. Signs are counted likewise. A percentage is null where the mean size is within the margin. Agreement between methods doesn't show that they're right.", "quantities": [{"quantity": "the reaction's enthalpy at 298 K, in kJ/mol", "methods_and_checks": ["Single points in def2-TZVPD in PySCF, on ωB97X-D3(BJ) structures (or in a few cases ωB97X-V's) that the learned potential OrbMol-v2 proposed, with harmonic thermal terms. Each is one reaction of free molecules in the gas, which was listed by rule, and the pair may react faster in another way. Against measurements on small molecules, ωB97M-V missed three of our five marks. Its reaction enthalpies are off by 7 kJ/mol on average (8%) in 27 cases with no transition metal, which passed, and by 20 (24%) in 14 with one, which missed. Its 16 rates of abstraction are off threefold on average, which passed. Its 12 other rates are off twentyfold, and their changes between like cases by 106%, which missed. The worst are its only two of transition metals: Ti(NMe2)4 with NH3 is ten million times too slow, for no known reason, and Fe(CO)4 with H2, which changes spin, 20,000 times too fast. Its 20 activation energies are off by 7 kJ/mol (42%), which missed. In that order CCSD(T), which lacks that Ti case, is off by 6%, 16%, elevenfold, eightfold and 21%. Four more cases have no calculated rate. Nearly all the rates are of silanes and germanes, and none is of Mo, W, Ru, Rh or Ir, nor of an exchange between centres, a silylation, an addition to an oxo or a transfer of O."], "members": [{"member": "Al(C2H5)3 + Si2H6 → AlH(C2H5)2 + CH3CH2SiH2SiH3", "ωB97M-V": -2.8, "PW6B95-D3(BJ)": -2.4, "PBE0-D3(BJ)": -3.5, "r²SCAN-D4": -1.3}, {"member": "Ga(C2H5)3 + Si2H6 → GaH(C2H5)2 + CH3CH2SiH2SiH3", "ωB97M-V": -12.4, "PW6B95-D3(BJ)": -11.8, "PBE0-D3(BJ)": -13.0, "r²SCAN-D4": -11.4}, {"member": "Ru(C2H5)Cp(CO)2 + Si2H6 → RuHCp(CO)2 + CH3CH2SiH2SiH3 (Cp is cyclopentadienyl, C5H5)", "note": "Its own record has doubts.", "ωB97M-V": -63.2, "PW6B95-D3(BJ)": -59.5, "PBE0-D3(BJ)": -63.9, "r²SCAN-D4": -59.1}, {"member": "Zn(C2H5)2 + Si2H6 → ZnH(C2H5) + CH3CH2SiH2SiH3", "ωB97M-V": -24.4, "PW6B95-D3(BJ)": -20.9, "PBE0-D3(BJ)": -22.9, "r²SCAN-D4": -21.1}], "agreement": {"margin": 4.0, "all methods": {"on_each_member's_sign": {"agree": 3, "disagree": 0, "too_close_to_tell": 1}, "on_each_pair's_order": {"agree": 6, "disagree": 0}}, "PW6B95-D3(BJ) against ωB97M-V": {"on_each_member's_sign": {"agree": 3, "disagree": 0, "too_close_to_tell": 1}, "on_each_pair's_order": {"agree": 6, "disagree": 0}, "mean_difference": 2.05, "mean_absolute_difference_as_percent_of_the_mean_size": 8.0, "mean_absolute_difference_in_changes_between_members_as_percent_of_their_mean_size": 6.6}, "PBE0-D3(BJ) against ωB97M-V": {"on_each_member's_sign": {"agree": 3, "disagree": 0, "too_close_to_tell": 1}, "on_each_pair's_order": {"agree": 6, "disagree": 0}, "mean_difference": -0.125, "mean_absolute_difference_as_percent_of_the_mean_size": 3.4, "mean_absolute_difference_in_changes_between_members_as_percent_of_their_mean_size": 3.5}, "r²SCAN-D4 against ωB97M-V": {"on_each_member's_sign": {"agree": 3, "disagree": 0, "too_close_to_tell": 1}, "on_each_pair's_order": {"agree": 6, "disagree": 0}, "mean_difference": 2.47, "mean_absolute_difference_as_percent_of_the_mean_size": 9.6, "mean_absolute_difference_in_changes_between_members_as_percent_of_their_mean_size": 5.7}}}, {"quantity": "the enthalpy of the fastest path's highest saddle over the free reactants at 298 K, in kJ/mol", "methods_and_checks": ["Single points in def2-TZVPD in PySCF, on ωB97X-D3(BJ) structures (or in a few cases ωB97X-V's) that the learned potential OrbMol-v2 proposed, with harmonic thermal terms. Each is one reaction of free molecules in the gas, which was listed by rule, and the pair may react faster in another way. Against measurements on small molecules, ωB97M-V missed three of our five marks. Its reaction enthalpies are off by 7 kJ/mol on average (8%) in 27 cases with no transition metal, which passed, and by 20 (24%) in 14 with one, which missed. Its 16 rates of abstraction are off threefold on average, which passed. Its 12 other rates are off twentyfold, and their changes between like cases by 106%, which missed. The worst are its only two of transition metals: Ti(NMe2)4 with NH3 is ten million times too slow, for no known reason, and Fe(CO)4 with H2, which changes spin, 20,000 times too fast. Its 20 activation energies are off by 7 kJ/mol (42%), which missed. In that order CCSD(T), which lacks that Ti case, is off by 6%, 16%, elevenfold, eightfold and 21%. Four more cases have no calculated rate. Nearly all the rates are of silanes and germanes, and none is of Mo, W, Ru, Rh or Ir, nor of an exchange between centres, a silylation, an addition to an oxo or a transfer of O."], "members": [{"member": "Al(C2H5)3 + Si2H6 → AlH(C2H5)2 + CH3CH2SiH2SiH3", "ωB97M-V": 79.2, "PW6B95-D3(BJ)": 65.7, "PBE0-D3(BJ)": 63.4, "r²SCAN-D4": 67.4}, {"member": "Ga(C2H5)3 + Si2H6 → GaH(C2H5)2 + CH3CH2SiH2SiH3", "ωB97M-V": 100.9, "PW6B95-D3(BJ)": 89.1, "PBE0-D3(BJ)": 86.7, "r²SCAN-D4": 88.1}, {"member": "Ru(C2H5)Cp(CO)2 + Si2H6 → RuHCp(CO)2 + CH3CH2SiH2SiH3 (Cp is cyclopentadienyl, C5H5)", "note": "Its own record has doubts.", "ωB97M-V": 164.4, "PW6B95-D3(BJ)": 153.6, "PBE0-D3(BJ)": 147.9, "r²SCAN-D4": 148.9}, {"member": "Zn(C2H5)2 + Si2H6 → ZnH(C2H5) + CH3CH2SiH2SiH3", "ωB97M-V": 123.1, "PW6B95-D3(BJ)": 112.4, "PBE0-D3(BJ)": 110.0, "r²SCAN-D4": 108.8}], "agreement": {"margin": 4.0, "all methods": {"on_each_member's_sign": {"agree": 4, "disagree": 0}, "on_each_pair's_order": {"agree": 6, "disagree": 0}}, "PW6B95-D3(BJ) against ωB97M-V": {"on_each_member's_sign": {"agree": 4, "disagree": 0}, "on_each_pair's_order": {"agree": 6, "disagree": 0}, "mean_difference": -11.7, "mean_absolute_difference_as_percent_of_the_mean_size": 10.0, "mean_absolute_difference_in_changes_between_members_as_percent_of_their_mean_size": 3.4}, "PBE0-D3(BJ) against ωB97M-V": {"on_each_member's_sign": {"agree": 4, "disagree": 0}, "on_each_pair's_order": {"agree": 6, "disagree": 0}, "mean_difference": -14.9, "mean_absolute_difference_as_percent_of_the_mean_size": 12.7, "mean_absolute_difference_in_changes_between_members_as_percent_of_their_mean_size": 4.2}, "r²SCAN-D4 against ωB97M-V": {"on_each_member's_sign": {"agree": 4, "disagree": 0}, "on_each_pair's_order": {"agree": 6, "disagree": 0}, "mean_difference": -13.6, "mean_absolute_difference_as_percent_of_the_mean_size": 11.6, "mean_absolute_difference_in_changes_between_members_as_percent_of_their_mean_size": 4.5}}}]}